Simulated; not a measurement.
{"material": "Fm-3m YP(100) on P4₂/mnm TiO₂(100)", "family": "metals on semiconductors and insulators", "design": {"substrate": "TiO2", "film": "YP", "fit": 1}, "method": "One abrupt interface between two stoichiometric slabs in vacuum, at 0 K, with the film strained to the substrate. Indices are on the axes of each space group's standard setting. Each crystal was relaxed beforehand in r²SCAN+rVV10 in VASP. The learned potential PET-MAD ranked its faces and endings, and with D3 chose the arrangement, and but for magnetic metals and some other magnets set the film's thinning and inner displacements and each slab's far face, which DFT holds as they are. r²SCAN+rVV10 in our DFT code (PAW, 480 eV, dipole correction) relaxed up to 6 Å on each side of the interface, and the same atoms of each slab alone, for up to three pairs of endings. The values are those of the pair with the highest work of separation less the cost of its two cuts, which is the potential's less what the bare slabs gain in DFT. Band edges are those of the unstrained bulk crystals in HSE06, plus any spin–orbit shift from r²SCAN in VASP, lined up by the atoms' potentials in each slab's middle, and followed to the interface along any field there.", "check_against_measurements": {"summary": "The barriers were compared with published measurements on 249 pairs, whatever face was measured and with a pair's two barriers related by its measured gap, and were 0.45 eV off for electrons and 0.53 for holes (root mean square), with the largest misses on wide gaps. Their differences between two substrates under one metal beat predicting none, though for electrons only narrowly without the gaps of over 5 eV, but those between two metals on one substrate didn't: they were 0.44 eV off against 0.38, though 70% of those measured at 0.2 eV or more had the right sign. The works were compared with those of 62 pairs, mostly from liquid drops on ceramics or glass and then raised by 28% (the median by which the solid metals' calculated surface energies exceed their liquids' measured surface tensions), and were 0.76 J/m² too high on average, most of all on nitrides, SiC and diamond, and their differences were worse than predicting none (1.04 against 0.54 J/m²). The dipole is unchecked. Where two metals' barriers were calculated to differ by 0.65 eV or more, the measured difference was typically a third of that, so a ranking of metals is the calculation's, and may not hold in real contacts. The 25 electron barriers that were calculated at 0.6 eV or less, with 1.5 eV or more for holes, were 0.5 eV too low on average. About a fifth of the library was added after this comparison: most of its magnets, ordered alloys and semimetals, every crystal of over 24 atoms, and those with Pr, Nd or a noble gas. Eleven electron barriers with those metals, seven of them Cr's, were then 0.77 eV off, or 0.43 without Cr on BN, which was 2.2 eV too low. Three more were stopped unfinished.", "properties": {"electron barrier": {"bar": "missed, with an error in a change of substrate of 0.63 eV, against a bar of 0.40 and 1.31 for predicting no change", "least_change_taken_as_resolved": "0.65 eV"}, "hole barrier": {"bar": "missed, with an error in a change of substrate of 0.80 eV, against a bar of 0.40 and 1.71 for predicting no change", "least_change_taken_as_resolved": "0.8 eV"}}, "failed": {"a barrier's change between two metals on one substrate": "an error of 0.44 eV, against a bar of 0.40 and 0.38 for predicting no change", "work of separation": "an error in a change of 1.04 J/m², against a bar of 0.45 and 0.54 for predicting no change"}}, "known_limit": "Against measurements of liquid metals on crystals with a gap, this method's works of separation did worse than predicting no change. They are those of ideal, clean faces, and can be many times the measured ones, above all on diamond, SiC and nitrides.", "warnings": ["Nothing tests how far the two crystals would react in time, or whether this interface could be grown. Other faces, endings or oxygen contents can give very different values."], "caution": "Some of these results are doubtful; see the notes after them.", "substrate": {"formula": "TiO2", "space_group": "P4_2/mnm", "lattice_lengths_A": [4.587, 4.587, 2.957], "face": "(100)", "cells_in_the_ending": 1, "outer_planes_before_relaxing": "O, Ti at 0.9 Å, O at 1.8 Å, O at 2.3 Å", "on_the_relaxed_bare_face": "each element's outermost atom lies at a depth of 0.0 Å for O and 1.0 Å for Ti", "hse06_gap_eV": 3.37, "r2scan_rvv10_gap_without_spin_orbit_coupling_eV": 2.21, "spin_orbit_coupling_included": false, "bare_ionisation_energy_eV": 8.38, "bare_electron_affinity_eV": 5.0}, "film": {"formula": "YP", "space_group": "Fm-3m", "lattice_lengths_A": [5.67, 5.67, 5.67], "face": "(100)", "cells_in_the_ending": 1, "outer_planes_before_relaxing": "YP, YP at 2.8 Å", "on_the_relaxed_bare_face": "each element's outermost atom lies at a depth of 0.0 Å for P and 0.1 Å for Y", "note": "The lattice lengths are the unstrained crystal's, and the bare levels the strained film's.", "bare_work_function_eV": 4.04}, "fit": "5 cells of YP(100) on 6 of TiO₂(100), with [031] along [001], in 81.4 Å² and 194 atoms; the film is strained by +2.4% and −1.0% in the plane and +0.1% along its normal", "values": {"electron_barrier_eV": 0.47, "hole_barrier_eV": 2.91, "work_of_separation_J_per_m2": 0.58, "shortest_distance_across_A": 2.33, "interface_dipole_eV": -1.43}, "standard_errors": {"electron_barrier_eV": 0.2, "hole_barrier_eV": 0.2, "interface_dipole_eV": 0.2}, "definitions": {"electron_barrier_eV": "The substrate's conduction edge less the Fermi level.", "hole_barrier_eV": "The Fermi level less the substrate's valence edge.", "work_of_separation_J_per_m2": "The energy to part the interface into two relaxed slabs, with the film still strained.", "shortest_distance_across_A": "The shortest distance between an atom of the substrate and one of the film.", "interface_dipole_eV": "How far joining raises the film's levels against the substrate's, from where a common vacuum level puts them.", "standard_errors": "Rough allowances for tied endings, a field in a slab, charge in r²SCAN's bands or a semimetal's gap on the k-mesh. They aren't statistical, and leave out the method's own error."}, "search": ["the learned potential PET-MAD, with D3's dispersion, relaxed 32 placings, and has a work of separation of 0.84 J/m² for this one", "TiO₂ ends, before relaxing and in one cell of its face, in O, Ti at 0.9 Å, O at 1.8 Å, O at 2.3 Å", "YP ends, before relaxing and in one cell of its face, in YP, YP at 2.8 Å"], "other_endings": [], "bonding": "shortest distance across 2.33 Å (Y–O, the film's atom first); contacts within 1.17 times their covalent radii and 0.7 Å of both atoms' shortest: Y–O 6.1 per nm² at 2.33–2.68 Å, Y–Ti 1.2 per nm² at 4.06 Å", "structure": {"cell_A": [[8.872, 0.0, 0.0], [0.0, 9.175, 0.0], [0.0, 0.0, 44.8]], "symbols": "O Ti O O Ti O O Ti O O Ti O O Ti O O Ti O O Ti O O Ti O O Ti O O Ti O O Ti O O Ti O O Ti O O Ti O O Ti O O Ti O O Ti O O Ti O O Ti O O Ti O O Ti O O Ti O O Ti O O Ti O O Ti O O Ti O O Ti O O Ti O O Ti O O Ti O O Ti O O Ti O O Ti O O Ti O O Ti O O Ti O O Ti O O Ti O O Ti O O Ti O O Ti O O Ti O O Ti O O Ti O O Ti O O Ti O O Ti O O Ti O Y P Y P Y P Y P Y P Y P Y P Y P Y P Y P Y P Y P Y P Y P Y P Y P Y P Y P Y P Y P Y P Y P Y P Y P Y P", "substrate_atoms": 144, "positions_from_the_learned_potential_A": [[8.87, 1.71, 6.54], [1.48, 2.21, 7.52], [0.0, 3.41, 8.3], [1.48, 1.0, 8.89], [8.86, 9.14, 9.76], [1.48, 3.74, 10.65], [0.0, 1.45, 11.17], [1.48, 2.29, 12.07], [0.0, 3.19, 12.97], [1.48, 0.9, 13.47], [0.0, 0.0, 14.37], [1.48, 3.69, 15.26], [0.0, 1.4, 15.76], [1.48, 2.29, 16.66], [0.0, 3.19, 17.56], [1.48, 0.9, 18.06], [0.0, 0.0, 18.95], [1.48, 3.74, 19.94], [0.07, 1.45, 20.4], [1.5, 2.35, 21.27], [8.83, 3.26, 22.23], [1.47, 1.14, 22.89], [0.05, 9.17, 23.47], [1.54, 3.8, 24.55], [8.87, 6.3, 6.54], [1.48, 6.8, 7.52], [0.0, 8.0, 8.3], [1.48, 5.59, 8.89], [8.86, 4.55, 9.76], [1.48, 8.33, 10.65], [0.0, 6.04, 11.17], [1.48, 6.88, 12.07], [0.0, 7.78, 12.97], [1.48, 5.49, 13.47], [0.0, 4.59, 14.37], [1.48, 8.28, 15.26], [0.0, 5.98, 15.76], [1.48, 6.88, 16.66], [0.0, 7.78, 17.56], [1.48, 5.49, 18.06], [0.0, 4.59, 18.95], [1.48, 8.31, 19.9], [0.02, 6.03, 20.4], [1.46, 6.86, 21.28], [8.84, 7.9, 22.15], [1.46, 5.66, 22.86], [0.0, 4.46, 23.57], [1.44, 8.27, 24.3], [2.96, 1.71, 6.54], [4.43, 2.21, 7.52], [2.96, 3.41, 8.3], [4.44, 1.0, 8.89], [2.95, 9.14, 9.76], [4.44, 3.74, 10.65], [2.96, 1.45, 11.17], [4.44, 2.29, 12.07], [2.96, 3.19, 12.97], [4.44, 0.9, 13.47], [2.96, 0.0, 14.37], [4.44, 3.69, 15.26], [2.96, 1.4, 15.76], [4.44, 2.29, 16.66], [2.96, 3.19, 17.56], [4.44, 0.9, 18.06], [2.96, 0.0, 18.95], [4.42, 3.74, 19.9], [2.94, 1.43, 20.45], [4.43, 2.3, 21.25], [3.0, 3.31, 22.23], [4.47, 1.08, 22.78], [2.91, 9.04, 23.5], [4.57, 4.14, 24.56], [2.96, 6.3, 6.54], [4.43, 6.8, 7.52], [2.96, 8.0, 8.3], [4.44, 5.59, 8.89], [2.95, 4.55, 9.76], [4.44, 8.33, 10.65], [2.96, 6.04, 11.17], [4.44, 6.88, 12.07], [2.96, 7.78, 12.97], [4.44, 5.49, 13.47], [2.96, 4.59, 14.37], [4.44, 8.28, 15.26], [2.96, 5.98, 15.76], [4.44, 6.88, 16.66], [2.96, 7.78, 17.56], [4.44, 5.49, 18.06], [2.96, 4.59, 18.95], [4.44, 8.33, 19.9], [2.94, 6.02, 20.41], [4.43, 6.88, 21.21], [2.97, 7.9, 22.11], [4.4, 5.73, 22.72], [2.99, 4.54, 23.6], [4.38, 8.54, 24.57], [5.91, 1.71, 6.54], [7.39, 2.21, 7.52], [5.92, 3.41, 8.3], [7.39, 1.0, 8.89], [5.91, 9.14, 9.76], [7.39, 3.74, 10.65], [5.92, 1.45, 11.17], [7.39, 2.29, 12.07], [5.91, 3.19, 12.97], [7.39, 0.9, 13.47], [5.91, 0.0, 14.37], [7.39, 3.69, 15.26], [5.91, 1.4, 15.76], [7.39, 2.29, 16.66], [5.91, 3.19, 17.56], [7.39, 0.9, 18.06], [5.91, 0.0, 18.95], [7.4, 3.75, 19.88], [5.87, 1.46, 20.35], [7.4, 2.24, 21.18], [5.93, 3.28, 22.12], [7.33, 1.01, 22.54], [5.88, 0.02, 23.51], [7.26, 4.19, 24.55], [5.91, 6.3, 6.54], [7.39, 6.8, 7.52], [5.92, 8.0, 8.3], [7.39, 5.59, 8.89], [5.91, 4.55, 9.76], [7.39, 8.33, 10.65], [5.92, 6.04, 11.17], [7.39, 6.88, 12.07], [5.91, 7.78, 12.97], [7.39, 5.49, 13.47], [5.91, 4.59, 14.37], [7.39, 8.28, 15.26], [5.91, 5.98, 15.76], [7.39, 6.88, 16.66], [5.91, 7.78, 17.56], [7.39, 5.49, 18.06], [5.91, 4.59, 18.95], [7.39, 8.35, 19.9], [5.91, 6.03, 20.41], [7.4, 6.91, 21.25], [5.93, 7.87, 22.27], [7.47, 5.68, 22.69], [5.93, 4.64, 23.29], [7.45, 9.17, 24.69], [0.48, 6.43, 38.14], [8.47, 3.68, 38.26], [8.47, 3.68, 35.42], [0.48, 6.43, 35.39], [0.48, 6.44, 32.57], [8.47, 3.68, 32.57], [8.45, 3.66, 29.76], [0.49, 6.45, 29.78], [0.48, 6.47, 27.04], [8.48, 3.66, 27.11], [2.26, 2.76, 38.14], [1.37, 0.01, 38.26], [1.37, 0.01, 35.42], [2.25, 2.76, 35.39], [2.26, 2.76, 32.57], [1.37, 0.01, 32.57], [1.38, 0.05, 29.73], [2.27, 2.79, 29.74], [2.19, 2.87, 26.8], [1.39, 0.12, 27.01], [5.81, 4.6, 38.14], [4.92, 1.85, 38.26], [4.92, 1.85, 35.42], [5.8, 4.6, 35.39], [5.8, 4.6, 32.57], [4.92, 1.85, 32.57], [4.92, 1.85, 29.68], [5.79, 4.57, 29.74], [5.83, 4.46, 26.65], [4.92, 1.81, 26.92], [7.58, 0.93, 38.14], [6.7, 7.35, 38.26], [6.69, 7.35, 35.42], [7.58, 0.93, 35.39], [7.58, 0.93, 32.57], [6.69, 7.35, 32.57], [6.67, 7.32, 29.71], [7.57, 0.9, 29.76], [7.57, 0.84, 26.87], [6.69, 7.2, 26.98], [4.03, 8.27, 38.14], [3.15, 5.52, 38.26], [3.14, 5.52, 35.42], [4.03, 8.27, 35.39], [4.03, 8.27, 32.57], [3.14, 5.52, 32.57], [3.17, 5.51, 29.68], [4.03, 8.27, 29.76], [4.06, 8.26, 26.83], [3.12, 5.59, 26.93]], "relaxed_positions_A": [[8.87, 1.71, 6.54], [1.48, 2.21, 7.52], [0.0, 3.41, 8.3], [1.48, 1.0, 8.89], [8.86, 9.14, 9.76], [1.48, 3.74, 10.65], [0.0, 1.45, 11.17], [1.48, 2.29, 12.07], [0.0, 3.19, 12.97], [1.48, 0.9, 13.47], [0.0, 0.0, 14.37], [1.48, 3.69, 15.26], [0.0, 1.4, 15.76], [1.48, 2.29, 16.66], [0.0, 3.19, 17.56], [1.48, 0.9, 18.06], [0.0, 0.0, 18.95], [1.48, 3.72, 19.9], [0.07, 1.43, 20.38], [1.51, 2.35, 21.28], [8.84, 3.26, 22.18], [1.47, 1.12, 22.86], [0.03, 9.17, 23.46], [1.53, 3.75, 24.49], [8.87, 6.3, 6.54], [1.48, 6.8, 7.52], [0.0, 8.0, 8.3], [1.48, 5.59, 8.89], [8.86, 4.55, 9.76], [1.48, 8.33, 10.65], [0.0, 6.04, 11.17], [1.48, 6.88, 12.07], [0.0, 7.78, 12.97], [1.48, 5.49, 13.47], [0.0, 4.59, 14.37], [1.48, 8.28, 15.26], [0.0, 5.98, 15.76], [1.48, 6.88, 16.66], [0.0, 7.78, 17.56], [1.48, 5.49, 18.06], [0.0, 4.59, 18.95], [1.48, 8.29, 19.86], [0.02, 6.01, 20.39], [1.46, 6.84, 21.29], [8.84, 7.9, 22.12], [1.47, 5.65, 22.84], [0.01, 4.45, 23.54], [1.43, 8.26, 24.27], [2.96, 1.71, 6.54], [4.43, 2.21, 7.52], [2.96, 3.41, 8.3], [4.44, 1.0, 8.89], [2.95, 9.14, 9.76], [4.44, 3.74, 10.65], [2.96, 1.45, 11.17], [4.44, 2.29, 12.07], [2.96, 3.19, 12.97], [4.44, 0.9, 13.47], [2.96, 0.0, 14.37], [4.44, 3.69, 15.26], [2.96, 1.4, 15.76], [4.44, 2.29, 16.66], [2.96, 3.19, 17.56], [4.44, 0.9, 18.06], [2.96, 0.0, 18.95], [4.42, 3.72, 19.87], [2.94, 1.41, 20.44], [4.42, 2.3, 21.27], [3.0, 3.31, 22.22], [4.47, 1.07, 22.77], [2.89, 9.04, 23.5], [4.6, 4.1, 24.54], [2.96, 6.3, 6.54], [4.43, 6.8, 7.52], [2.96, 8.0, 8.3], [4.44, 5.59, 8.89], [2.95, 4.55, 9.76], [4.44, 8.33, 10.65], [2.96, 6.04, 11.17], [4.44, 6.88, 12.07], [2.96, 7.78, 12.97], [4.44, 5.49, 13.47], [2.96, 4.59, 14.37], [4.44, 8.28, 15.26], [2.96, 5.98, 15.76], [4.44, 6.88, 16.66], [2.96, 7.78, 17.56], [4.44, 5.49, 18.06], [2.96, 4.59, 18.95], [4.44, 8.31, 19.87], [2.94, 6.0, 20.4], [4.43, 6.87, 21.23], [2.97, 7.9, 22.09], [4.41, 5.69, 22.7], [2.99, 4.56, 23.66], [4.37, 8.5, 24.54], [5.91, 1.71, 6.54], [7.39, 2.21, 7.52], [5.92, 3.41, 8.3], [7.39, 1.0, 8.89], [5.91, 9.14, 9.76], [7.39, 3.74, 10.65], [5.92, 1.45, 11.17], [7.39, 2.29, 12.07], [5.91, 3.19, 12.97], [7.39, 0.9, 13.47], [5.91, 0.0, 14.37], [7.39, 3.69, 15.26], [5.91, 1.4, 15.76], [7.39, 2.29, 16.66], [5.91, 3.19, 17.56], [7.39, 0.9, 18.06], [5.91, 0.0, 18.95], [7.4, 3.72, 19.84], [5.87, 1.44, 20.33], [7.4, 2.21, 21.18], [5.94, 3.27, 22.1], [7.34, 0.98, 22.53], [5.87, 0.01, 23.53], [7.31, 4.1, 24.5], [5.91, 6.3, 6.54], [7.39, 6.8, 7.52], [5.92, 8.0, 8.3], [7.39, 5.59, 8.89], [5.91, 4.55, 9.76], [7.39, 8.33, 10.65], [5.92, 6.04, 11.17], [7.39, 6.88, 12.07], [5.91, 7.78, 12.97], [7.39, 5.49, 13.47], [5.91, 4.59, 14.37], [7.39, 8.28, 15.26], [5.91, 5.98, 15.76], [7.39, 6.88, 16.66], [5.91, 7.78, 17.56], [7.39, 5.49, 18.06], [5.91, 4.59, 18.95], [7.39, 8.32, 19.87], [5.92, 6.02, 20.39], [7.4, 6.9, 21.25], [5.93, 7.86, 22.25], [7.47, 5.67, 22.68], [5.94, 4.61, 23.31], [7.44, 9.16, 24.68], [0.47, 6.41, 38.11], [8.46, 3.66, 38.23], [8.46, 3.66, 35.39], [0.47, 6.41, 35.36], [0.47, 6.41, 32.54], [8.46, 3.66, 32.54], [8.44, 3.65, 29.75], [0.48, 6.43, 29.75], [0.48, 6.46, 27.04], [8.47, 3.66, 27.05], [2.25, 2.74, 38.11], [1.36, -0.01, 38.23], [1.36, -0.01, 35.39], [2.24, 2.74, 35.36], [2.24, 2.74, 32.54], [1.36, -0.01, 32.54], [1.37, 0.03, 29.73], [2.26, 2.77, 29.71], [2.18, 2.83, 26.83], [1.39, 0.1, 26.95], [5.8, 4.58, 38.11], [4.91, 1.83, 38.23], [4.91, 1.83, 35.39], [5.79, 4.58, 35.36], [5.79, 4.58, 32.54], [4.91, 1.83, 32.54], [4.91, 1.83, 29.67], [5.78, 4.56, 29.69], [5.81, 4.47, 26.68], [4.91, 1.78, 26.84], [7.57, 0.91, 38.11], [6.68, 7.33, 38.23], [6.68, 7.33, 35.39], [7.57, 0.91, 35.36], [7.57, 0.91, 32.54], [6.68, 7.33, 32.54], [6.66, 7.31, 29.7], [7.56, 0.89, 29.73], [7.56, 0.85, 26.87], [6.69, 7.19, 26.91], [4.02, 8.25, 38.11], [3.14, 5.5, 38.23], [3.13, 5.5, 35.39], [4.02, 8.25, 35.36], [4.02, 8.25, 32.54], [3.13, 5.5, 32.54], [3.16, 5.49, 29.67], [4.02, 8.25, 29.72], [4.06, 8.24, 26.83], [3.1, 5.56, 26.81]], "largest_force_eV_per_A": 0.067}, "notes_on_the_results": {"warnings": ["The Fermi level has reached r²SCAN's own conduction band, whose carriers hold it back, so the barriers are less sure. The edges are read just behind the relaxed atoms.", "YP has few states at its Fermi level, which its faces, strain or doping can therefore move, and it's calculated without spin–orbit coupling."]}, "run_times": ["structure search with the learned potential PET-MAD and D3 (194 atoms): 270 s on 16 vCPUs (AMD EPYC).", "r²SCAN+rVV10 potentials and edges of a bulk crystal in our DFT code (6 atoms): 4 s on 16 vCPUs (AMD EPYC).", "HSE06 band edges of a bulk crystal in our DFT code (6 atoms): 6 s on 16 vCPUs (AMD EPYC).", "r²SCAN+rVV10 relaxation of a slab in our DFT code, 3 runs (50 to 194 atoms): 66 to 403 s each on 16 vCPUs (Intel Xeon).", "r²SCAN+rVV10 single point of a slab in our DFT code, 2 runs (144 to 194 atoms): 144 to 564 s each on 60 vCPUs (AMD EPYC, Intel Xeon).", "r²SCAN+rVV10 single point of a slab in our DFT code (50 atoms): 45 s on 16 vCPUs (Intel Xeon)."]}